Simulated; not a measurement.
{"material": "Pmn2₁ Ag₃AsS₄(010) on P6₃/mmc SrAgP(0001)", "family": "junctions of semiconductors and insulators", "design": {"substrate": "SrAgP", "film": "Ag3AsS4", "fit": 1}, "method": "One abrupt interface between two stoichiometric slabs in vacuum, at 0 K, with the film strained to the substrate. Indices are on the axes of each space group's standard setting. Each crystal was relaxed beforehand in r²SCAN+rVV10 in VASP. The learned potential PET-MAD ranked its faces and endings, and with D3 chose the arrangement, and but for magnetic metals and some other magnets set the film's thinning and inner displacements and each slab's far face, which DFT holds as they are. r²SCAN+rVV10 in our DFT code (PAW, 480 eV, dipole correction) relaxed up to 6 Å on each side of the interface, and the same atoms of each slab alone, for up to three pairs of endings. The values are those of the pair with the highest work of separation less the cost of its two cuts, which is the potential's less what the bare slabs gain in DFT. Band edges are those of the unstrained bulk crystals in HSE06, plus any spin–orbit shift from r²SCAN in VASP, lined up by the atoms' potentials in each slab's middle, and followed to the interface along any field there.", "check_against_measurements": {"summary": "The valence offsets were compared with published measurements on 103 pairs, whatever face was measured, and the conduction offsets on 40, many of them derived from measured gaps. They were 0.91 and 0.93 eV off (root mean square). Half of the valence offsets were within 0.38 eV, but 19 missed by over 1 eV, and the worst by 3.9 eV. Sorted afterwards, those with a face that is said to be made neutral by a partly filled plane, or with a warning of a field, did no better than predicting no change, and those with a gap of over 6 eV were about 1.2 eV off. The work and the dipole are unchecked. About a fifth of the library was added after this comparison: most of its magnets, ordered alloys and semimetals, every crystal of over 24 atoms, and those with Pr, Nd or a noble gas.", "properties": {"valence offset": {"bar": "missed, with a mean error in a change of 0.92 eV, against a bar of 0.35 and 1.76 for predicting no change", "least_change_taken_as_resolved": "0.95 eV"}, "conduction offset": {"bar": "missed, with a mean error in a change of 0.70 eV, against a bar of 0.35 and 1.42 for predicting no change", "least_change_taken_as_resolved": "0.95 eV"}}}, "warnings": ["Nothing tests how far the two crystals would react in time, or whether this interface could be grown. Other faces, endings or oxygen contents can give very different values."], "caution": "Some of these results are doubtful; see the notes after them.", "substrate": {"formula": "SrAgP", "space_group": "P6_3/mmc", "lattice_lengths_A": [4.394, 4.394, 8.251], "face": "(0001)", "cells_in_the_ending": 2, "outer_planes_before_relaxing": "Sr, Ag₂P₂ at 2.1 Å", "on_the_relaxed_bare_face": "each element's outermost atom lies at a depth of 0.0 Å for Sr, 1.5 Å for Ag and 1.5 Å for P", "hse06_gap_eV": 0.94, "r2scan_rvv10_gap_without_spin_orbit_coupling_eV": 0.6, "spin_orbit_coupling_included": true, "bare_ionisation_energy_eV": 1.47, "bare_electron_affinity_eV": 0.52}, "film": {"formula": "Ag3AsS4", "space_group": "Pmn2_1", "lattice_lengths_A": [7.725, 6.966, 6.558], "face": "(010)", "cells_in_the_ending": 1, "outer_planes_before_relaxing": "S₂, Ag₂ at 0.3 Å, AgAsS at 1.2 Å, S at 1.7 Å", "on_the_relaxed_bare_face": "each element's outermost atom lies at a depth of 0.0 Å for S, 1.0 Å for Ag and 1.1 Å for As", "note": "The lattice lengths are the unstrained crystal's, and the bare levels the strained film's.", "hse06_gap_eV": 1.59, "r2scan_rvv10_gap_without_spin_orbit_coupling_eV": 0.87, "spin_orbit_coupling_included": true, "bare_ionisation_energy_eV": 6.24, "bare_electron_affinity_eV": 4.66}, "fit": "2 cells of Ag₃AsS₄(010) on 6 of SrAgP(0001), with [100] along [01-10], in 100.3 Å² and 236 atoms; the film is strained by +0.5% and −1.5% in the plane and +0.7% along its normal", "values": {"valence_offset_eV": -1.59, "conduction_offset_eV": -0.95, "work_of_separation_J_per_m2": 1.07, "shortest_distance_across_A": 2.82, "interface_dipole_eV": 3.19, "alignment": "a broken gap (type III), with the lower conduction edge in Ag₃AsS₄ and the higher valence edge in SrAgP"}, "standard_errors": {"valence_offset_eV": 0.2, "conduction_offset_eV": 0.2, "interface_dipole_eV": 0.2}, "definitions": {"valence_offset_eV": "The film's valence edge less the substrate's.", "conduction_offset_eV": "The film's conduction edge less the substrate's.", "work_of_separation_J_per_m2": "The energy to part the interface into two relaxed slabs, with the film still strained.", "shortest_distance_across_A": "The shortest distance between an atom of the substrate and one of the film.", "interface_dipole_eV": "How far joining raises the film's levels against the substrate's, from where a common vacuum level puts them.", "standard_errors": "Rough allowances for tied endings, a field in a slab, charge in r²SCAN's bands or a semimetal's gap on the k-mesh. They aren't statistical, and leave out the method's own error."}, "search": ["the learned potential PET-MAD, with D3's dispersion, relaxed 32 placings of 2 pairs of endings, and has a work of separation of 1.15 J/m² for this one", "SrAgP(0001) is made neutral by a partly filled outer plane, and ends, before relaxing and in 2 cells of its face, in Sr, Ag₂P₂ at 2.1 Å", "Ag₃AsS₄ ends, before relaxing and in one cell of its face, in S₂, Ag₂ at 0.3 Å, AgAsS at 1.2 Å, S at 1.7 Å"], "other_endings": [], "bonding": "shortest distance across 2.82 Å (S–Sr, the film's atom first); contacts within 1.17 times their covalent radii and 0.7 Å of both atoms' shortest: S–Sr 7.0 per nm² at 2.82–3.04 Å", "structure": {"cell_A": [[-6.591, -3.805, 0.0], [6.591, -11.416, 0.0], [0.0, 0.0, 67.2]], "symbols": "Sr Ag P Ag P Sr Sr Ag P Ag P Sr Sr Ag P Ag P Sr Sr Ag P Ag P Sr Sr Ag P Ag P Sr Sr Ag P Ag P Sr Sr Ag P Ag P Sr Sr Ag P Ag P Sr Sr Ag P Ag P Sr Sr Ag P Ag P Sr Sr Ag P Ag P Sr Sr Ag P Ag P Sr Sr Ag P Ag P Sr Sr Ag P Ag P Sr Sr Ag P Ag P Sr Sr Ag P Ag P Sr Sr Ag P Ag P Sr Sr Ag P Ag P Sr S S Ag Ag As S Ag S S Ag S As Ag Ag S S S S Ag Ag As S Ag S S Ag S As Ag Ag S S S S Ag Ag As S Ag S S Ag S As Ag Ag S S S S Ag Ag As S Ag S S Ag S As Ag Ag S S S S Ag Ag As S Ag S S Ag S As Ag Ag S S S S Ag Ag As S Ag S S Ag S As Ag Ag S S S S Ag Ag As S Ag S S Ag S As Ag Ag S S S S Ag Ag As S Ag S S Ag S As Ag Ag S S", "substrate_atoms": 108, "positions_from_the_learned_potential_A": [[-2.11, -11.36, 7.41], [-0.12, -5.14, 8.87], [2.2, -6.34, 8.94], [-2.11, -8.83, 9.15], [-0.03, -10.17, 9.3], [4.36, -7.63, 11.16], [0.04, -7.59, 11.1], [2.2, -6.34, 13.19], [0.0, -5.07, 13.19], [0.0, -10.15, 13.19], [-2.2, -8.88, 13.19], [4.39, -7.61, 15.25], [0.0, -7.61, 15.25], [0.0, -5.07, 17.32], [2.2, -6.34, 17.32], [-2.2, -8.88, 17.32], [0.0, -10.15, 17.32], [4.39, -7.61, 19.38], [0.0, -7.61, 19.38], [2.2, -6.34, 21.44], [0.0, -5.07, 21.44], [0.0, -10.15, 21.44], [-2.2, -8.88, 21.44], [4.39, -7.61, 23.51], [0.0, -7.61, 23.51], [0.0, -5.07, 25.57], [2.2, -6.34, 25.57], [-2.2, -8.88, 25.57], [0.0, -10.15, 25.57], [4.36, -7.65, 27.72], [0.04, -7.59, 27.66], [2.28, -6.29, 29.82], [-0.02, -5.08, 29.55], [-0.07, -10.18, 29.68], [-2.17, -8.86, 29.41], [-0.06, -7.61, 31.56], [-4.31, -7.56, 7.41], [-2.31, -1.34, 8.87], [0.0, -2.54, 8.94], [-4.31, -5.02, 9.15], [-2.23, -6.36, 9.3], [2.16, -3.83, 11.16], [-2.15, -3.78, 11.1], [0.0, -2.54, 13.19], [-2.2, -1.27, 13.19], [-2.2, -6.34, 13.19], [-4.39, -5.07, 13.19], [2.2, -3.81, 15.25], [-2.2, -3.81, 15.25], [-2.2, -1.27, 17.32], [0.0, -2.54, 17.32], [-4.39, -5.07, 17.32], [-2.2, -6.34, 17.32], [2.2, -3.81, 19.38], [-2.2, -3.81, 19.38], [0.0, -2.54, 21.44], [-2.2, -1.27, 21.44], [-2.2, -6.34, 21.44], [-4.39, -5.07, 21.44], [2.2, -3.81, 23.51], [-2.2, -3.81, 23.51], [-2.2, -1.27, 25.57], [0.0, -2.54, 25.57], [-4.39, -5.07, 25.57], [-2.2, -6.34, 25.57], [2.16, -3.82, 27.69], [-2.17, -3.77, 27.69], [0.08, -2.49, 29.85], [4.34, -12.68, 29.74], [-2.27, -6.37, 29.64], [-4.37, -5.04, 29.43], [-2.21, -3.89, 31.64], [0.09, -15.17, 7.41], [2.08, -8.95, 8.87], [4.39, -10.15, 8.94], [0.08, -12.64, 9.15], [2.16, -13.97, 9.3], [-0.03, -0.02, 11.16], [2.24, -11.39, 11.1], [4.39, -10.15, 13.19], [2.2, -8.88, 13.19], [2.2, -13.95, 13.19], [0.0, -12.68, 13.19], [0.0, 0.0, 15.25], [2.2, -11.42, 15.25], [2.2, -8.88, 17.32], [4.39, -10.15, 17.32], [0.0, -12.68, 17.32], [2.2, -13.95, 17.32], [0.0, 0.0, 19.38], [2.2, -11.42, 19.38], [4.39, -10.15, 21.44], [2.2, -8.88, 21.44], [2.2, -13.95, 21.44], [0.0, -12.68, 21.44], [0.0, 0.0, 23.51], [2.2, -11.42, 23.51], [2.2, -8.88, 25.57], [4.39, -10.15, 25.57], [0.0, -12.68, 25.57], [2.2, -13.95, 25.57], [6.55, -11.43, 27.74], [2.23, -11.41, 27.71], [4.47, -10.11, 29.91], [2.18, -8.92, 29.66], [-4.45, -2.57, 29.74], [0.03, -12.66, 29.55], [2.09, -11.39, 31.7], [-2.96, -6.72, 59.79], [0.6, -4.66, 59.79], [-3.78, -4.64, 58.82], [-0.79, -2.92, 58.82], [5.75, -10.07, 58.66], [0.25, -0.55, 58.7], [-1.03, -5.94, 58.31], [-3.01, -2.53, 57.81], [2.0, -3.56, 56.64], [0.67, -1.3, 56.29], [-1.41, -5.29, 55.88], [-2.51, -3.39, 55.85], [0.66, -13.16, 55.07], [4.36, -11.0, 55.09], [-4.38, -3.67, 54.77], [-1.33, -1.91, 54.77], [-2.98, -6.67, 52.65], [0.56, -4.63, 52.65], [-3.88, -4.34, 52.33], [-0.98, -2.69, 52.35], [5.73, -10.05, 51.53], [0.23, -0.53, 51.53], [-0.99, -6.02, 51.25], [-2.97, -2.55, 50.85], [1.97, -3.5, 49.56], [0.67, -1.27, 49.16], [-1.43, -5.28, 48.88], [-2.51, -3.38, 48.87], [0.66, -13.16, 48.06], [4.36, -11.0, 48.07], [-4.38, -3.67, 47.75], [-1.33, -1.91, 47.75], [-2.98, -6.67, 45.63], [0.56, -4.63, 45.64], [-3.88, -4.34, 45.31], [-0.98, -2.69, 45.33], [5.73, -10.05, 44.52], [0.23, -0.53, 44.51], [-0.99, -6.02, 44.23], [-2.97, -2.55, 43.83], [1.97, -3.5, 42.54], [0.67, -1.27, 42.14], [-1.43, -5.28, 41.86], [-2.51, -3.38, 41.85], [0.66, -13.16, 41.04], [4.36, -11.0, 41.05], [-4.38, -3.67, 40.73], [-1.33, -1.91, 40.73], [-2.98, -6.67, 38.62], [0.56, -4.63, 38.62], [-3.78, -4.3, 38.31], [-1.03, -2.72, 38.33], [5.75, -10.09, 37.55], [0.28, -0.55, 37.59], [-1.04, -5.97, 36.92], [-3.02, -2.41, 36.89], [2.08, -3.76, 35.5], [-5.76, -5.24, 35.26], [-1.22, -5.87, 33.42], [-2.29, -3.75, 35.24], [1.03, -13.5, 34.76], [4.79, -11.51, 34.64], [-4.16, -3.84, 33.89], [-1.15, -2.28, 33.89], [0.34, -12.42, 59.79], [3.9, -10.37, 59.79], [-0.49, -10.35, 58.82], [2.5, -8.63, 58.82], [2.45, -4.36, 58.66], [3.54, -6.26, 58.7], [2.26, -11.65, 58.31], [0.29, -8.23, 57.81], [5.3, -9.27, 56.64], [3.97, -7.01, 56.29], [1.88, -10.99, 55.88], [0.79, -9.1, 55.85], [-2.63, -7.45, 55.07], [1.06, -5.29, 55.09], [-1.08, -9.38, 54.77], [1.96, -7.61, 54.77], [0.31, -12.37, 52.65], [3.86, -10.33, 52.65], [-0.59, -10.05, 52.33], [2.32, -8.4, 52.35], [2.43, -4.34, 51.53], [3.52, -6.23, 51.53], [2.31, -11.73, 51.25], [0.33, -8.26, 50.85], [5.26, -9.21, 49.56], [3.96, -6.98, 49.16], [1.87, -10.99, 48.88], [0.78, -9.09, 48.87], [-2.63, -7.45, 48.06], [1.06, -5.29, 48.07], [-1.08, -9.38, 47.75], [1.96, -7.61, 47.75], [0.31, -12.37, 45.63], [3.86, -10.33, 45.64], [-0.59, -10.05, 45.31], [2.32, -8.4, 45.33], [2.43, -4.34, 44.52], [3.52, -6.23, 44.51], [2.31, -11.73, 44.23], [0.33, -8.26, 43.83], [5.26, -9.21, 42.54], [3.96, -6.98, 42.14], [1.87, -10.99, 41.86], [0.78, -9.09, 41.85], [-2.63, -7.45, 41.04], [1.06, -5.29, 41.05], [-1.08, -9.38, 40.73], [1.96, -7.61, 40.73], [0.31, -12.37, 38.62], [3.86, -10.33, 38.62], [-0.48, -10.0, 38.3], [2.19, -8.45, 38.3], [2.47, -4.42, 37.57], [3.58, -6.32, 37.57], [2.25, -11.67, 37.25], [0.31, -8.29, 36.62], [5.32, -9.28, 35.54], [3.95, -6.88, 35.15], [2.14, -11.14, 34.75], [0.94, -9.26, 34.71], [-2.25, -7.76, 34.56], [0.91, -5.71, 34.58], [-0.81, -9.83, 33.5], [2.21, -7.89, 33.56]], "relaxed_positions_A": [[-2.11, -11.36, 7.41], [-0.12, -5.14, 8.87], [2.2, -6.34, 8.94], [-2.11, -8.83, 9.15], [-0.03, -10.17, 9.3], [4.36, -7.63, 11.16], [0.04, -7.59, 11.1], [2.2, -6.34, 13.19], [0.0, -5.07, 13.19], [0.0, -10.15, 13.19], [-2.2, -8.88, 13.19], [4.39, -7.61, 15.25], [0.0, -7.61, 15.25], [0.0, -5.07, 17.32], [2.2, -6.34, 17.32], [-2.2, -8.88, 17.32], [0.0, -10.15, 17.32], [4.39, -7.61, 19.38], [0.0, -7.61, 19.38], [2.2, -6.34, 21.44], [0.0, -5.07, 21.44], [0.0, -10.15, 21.44], [-2.2, -8.88, 21.44], [4.39, -7.61, 23.51], [0.0, -7.61, 23.51], [0.0, -5.07, 25.57], [2.2, -6.34, 25.57], [-2.2, -8.88, 25.57], [0.0, -10.15, 25.57], [4.36, -7.64, 27.7], [0.03, -7.59, 27.62], [2.28, -6.29, 29.88], [-0.02, -5.08, 29.62], [-0.04, -10.16, 29.68], [-2.18, -8.87, 29.48], [-0.09, -7.61, 31.62], [-4.31, -7.56, 7.41], [-2.31, -1.34, 8.87], [0.0, -2.54, 8.94], [-4.31, -5.02, 9.15], [-2.23, -6.36, 9.3], [2.16, -3.83, 11.16], [-2.15, -3.78, 11.1], [0.0, -2.54, 13.19], [-2.2, -1.27, 13.19], [-2.2, -6.34, 13.19], [-4.39, -5.07, 13.19], [2.2, -3.81, 15.25], [-2.2, -3.81, 15.25], [-2.2, -1.27, 17.32], [0.0, -2.54, 17.32], [-4.39, -5.07, 17.32], [-2.2, -6.34, 17.32], [2.2, -3.81, 19.38], [-2.2, -3.81, 19.38], [0.0, -2.54, 21.44], [-2.2, -1.27, 21.44], [-2.2, -6.34, 21.44], [-4.39, -5.07, 21.44], [2.2, -3.81, 23.51], [-2.2, -3.81, 23.51], [-2.2, -1.27, 25.57], [0.0, -2.54, 25.57], [-4.39, -5.07, 25.57], [-2.2, -6.34, 25.57], [2.15, -3.82, 27.68], [-2.17, -3.77, 27.65], [0.08, -2.48, 29.91], [4.35, -12.67, 29.8], [-2.24, -6.36, 29.63], [-4.38, -5.05, 29.49], [-2.23, -3.93, 31.7], [0.09, -15.17, 7.41], [2.08, -8.95, 8.87], [4.39, -10.15, 8.94], [0.08, -12.64, 9.15], [2.16, -13.97, 9.3], [-0.03, -0.02, 11.16], [2.24, -11.39, 11.1], [4.39, -10.15, 13.19], [2.2, -8.88, 13.19], [2.2, -13.95, 13.19], [0.0, -12.68, 13.19], [0.0, 0.0, 15.25], [2.2, -11.42, 15.25], [2.2, -8.88, 17.32], [4.39, -10.15, 17.32], [0.0, -12.68, 17.32], [2.2, -13.95, 17.32], [0.0, 0.0, 19.38], [2.2, -11.42, 19.38], [4.39, -10.15, 21.44], [2.2, -8.88, 21.44], [2.2, -13.95, 21.44], [0.0, -12.68, 21.44], [0.0, 0.0, 23.51], [2.2, -11.42, 23.51], [2.2, -8.88, 25.57], [4.39, -10.15, 25.57], [0.0, -12.68, 25.57], [2.2, -13.95, 25.57], [6.55, -11.43, 27.72], [2.22, -11.41, 27.66], [4.47, -10.1, 29.95], [2.18, -8.91, 29.69], [-4.42, -2.55, 29.75], [0.02, -12.68, 29.6], [2.05, -11.38, 31.75], [-2.96, -6.7, 59.81], [0.6, -4.65, 59.81], [-3.78, -4.63, 58.84], [-0.79, -2.91, 58.84], [5.75, -10.06, 58.68], [0.25, -0.54, 58.72], [-1.04, -5.93, 58.33], [-3.01, -2.51, 57.83], [2.0, -3.55, 56.66], [0.67, -1.29, 56.31], [-1.42, -5.27, 55.9], [-2.51, -3.38, 55.87], [0.66, -13.14, 55.1], [4.36, -10.99, 55.11], [-4.38, -3.66, 54.79], [-1.33, -1.89, 54.79], [-2.98, -6.65, 52.68], [0.56, -4.61, 52.68], [-3.88, -4.33, 52.35], [-0.98, -2.68, 52.37], [5.73, -10.04, 51.56], [0.23, -0.51, 51.55], [-0.99, -6.01, 51.27], [-2.97, -2.54, 50.87], [1.97, -3.49, 49.58], [0.67, -1.26, 49.18], [-1.43, -5.27, 48.9], [-2.51, -3.37, 48.89], [0.66, -13.14, 48.08], [4.36, -10.99, 48.09], [-4.38, -3.66, 47.77], [-1.33, -1.89, 47.77], [-2.98, -6.65, 45.66], [0.56, -4.61, 45.66], [-3.88, -4.33, 45.33], [-0.98, -2.68, 45.36], [5.73, -10.04, 44.54], [0.23, -0.51, 44.53], [-0.99, -6.01, 44.25], [-2.97, -2.54, 43.85], [1.97, -3.49, 42.56], [0.67, -1.26, 42.16], [-1.43, -5.27, 41.88], [-2.51, -3.37, 41.87], [0.66, -13.14, 41.06], [4.36, -10.99, 41.07], [-4.38, -3.66, 40.75], [-1.33, -1.89, 40.75], [-2.98, -6.65, 38.64], [0.56, -4.61, 38.64], [-3.81, -4.33, 38.34], [-0.98, -2.7, 38.34], [5.74, -10.06, 37.56], [0.26, -0.52, 37.64], [-1.05, -5.93, 36.91], [-3.01, -2.44, 36.97], [2.09, -3.76, 35.54], [-5.78, -5.27, 35.33], [-1.21, -5.89, 33.55], [-2.29, -3.77, 35.31], [1.05, -13.48, 34.75], [4.77, -11.53, 34.64], [-4.16, -3.9, 33.99], [-1.14, -2.32, 33.96], [0.34, -12.41, 59.81], [3.9, -10.36, 59.81], [-0.49, -10.34, 58.84], [2.5, -8.61, 58.84], [2.45, -4.35, 58.68], [3.54, -6.25, 58.72], [2.26, -11.63, 58.33], [0.29, -8.22, 57.83], [5.3, -9.26, 56.66], [3.97, -7.0, 56.31], [1.88, -10.98, 55.9], [0.79, -9.09, 55.87], [-2.63, -7.44, 55.1], [1.06, -5.28, 55.11], [-1.09, -9.37, 54.79], [1.96, -7.6, 54.79], [0.31, -12.36, 52.68], [3.86, -10.32, 52.68], [-0.59, -10.04, 52.35], [2.32, -8.38, 52.37], [2.43, -4.33, 51.56], [3.52, -6.22, 51.55], [2.3, -11.72, 51.27], [0.33, -8.25, 50.87], [5.26, -9.2, 49.58], [3.96, -6.96, 49.18], [1.87, -10.98, 48.9], [0.78, -9.08, 48.89], [-2.63, -7.44, 48.08], [1.06, -5.28, 48.09], [-1.09, -9.37, 47.77], [1.96, -7.6, 47.77], [0.31, -12.36, 45.66], [3.86, -10.32, 45.66], [-0.59, -10.04, 45.33], [2.32, -8.38, 45.36], [2.43, -4.33, 44.54], [3.52, -6.22, 44.53], [2.3, -11.72, 44.25], [0.33, -8.25, 43.85], [5.26, -9.2, 42.56], [3.96, -6.96, 42.16], [1.87, -10.98, 41.88], [0.78, -9.08, 41.87], [-2.63, -7.44, 41.06], [1.06, -5.28, 41.07], [-1.09, -9.37, 40.75], [1.96, -7.6, 40.75], [0.31, -12.36, 38.64], [3.86, -10.32, 38.64], [-0.48, -9.98, 38.3], [2.18, -8.43, 38.31], [2.47, -4.41, 37.59], [3.57, -6.31, 37.58], [2.27, -11.68, 37.27], [0.26, -8.21, 36.69], [5.31, -9.28, 35.55], [3.96, -6.88, 35.14], [2.18, -11.19, 34.77], [0.96, -9.27, 34.77], [-2.24, -7.84, 34.57], [0.99, -5.74, 34.58], [-0.79, -9.86, 33.52], [2.23, -7.92, 33.56]], "largest_force_eV_per_A": 0.073}, "notes_on_the_results": {"warnings": ["Alone, the slab of SrAgP has states deep in its gap, as a face that isn't fully reconstructed does. Its bare levels, the dipole and the work may therefore be far from a real surface's, and so may the line-up where the crystals hardly bond.", "In r²SCAN's narrower gaps the two crystals' bands overlap, so charge that passes between them may make the offsets too small.", "The joined cell has rearranged, moving an atom of S in Ag₃AsS₄ by 1.5 Å, and another search could end elsewhere.", "The crystals have begun to react or mix, and the values include that. These atoms have lost at least half of their shortest bonds to their own crystal, and are bonded to the other: 1 S of Ag₃AsS₄ (from As to Sr)."]}, "run_times": ["structure search with the learned potential PET-MAD and D3 (236 atoms): 617 s on 16 vCPUs (AMD EPYC).", "r²SCAN+rVV10 potentials and edges of a bulk crystal in our DFT code, 2 runs (6 to 16 atoms): 4 to 13 s each on 16 vCPUs (AMD EPYC).", "HSE06 band edges of a bulk crystal in our DFT code, 2 runs (6 to 16 atoms): 12 to 20 s each on 16 vCPUs (Intel Xeon).", "r²SCAN+rVV10 relaxation of a slab in our DFT code, 3 runs (108 to 236 atoms): 113 to 1,682 s each on 16 vCPUs (AMD EPYC).", "r²SCAN+rVV10 single point of a slab in our DFT code (236 atoms): 480 s on 60 vCPUs (Intel Xeon).", "r²SCAN+rVV10 single point of a slab in our DFT code (108 atoms): 877 s on 16 vCPUs (Intel Xeon).", "r²SCAN+rVV10 single point of a slab in our DFT code (128 atoms): 205 s on 16 vCPUs (Intel Xeon)."]}